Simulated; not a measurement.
{"subject": "Segregation of Sb to the Σ5 (210)[001] symmetric tilt boundary of Cu (fcc)", "series": ["Guests at the Σ5 (210)[001] symmetric tilt boundary of Cu (fcc), in which the guest changes", "Sb at the grain boundaries of Cu (fcc), in which the boundary changes", "Sb at the Σ5 (210)[001] symmetric tilt boundary of fcc metals, in which the host changes"], "method": "Plane-wave PAW r²SCAN, at a cutoff of 450 eV, with no spin–orbit coupling, zero-point energy or entropy. The periodic cell has 180 sites and one guest for every 0.86 nm² of the boundary, 8.8 Å from its images. Its size is fixed, and its second boundary, whose atoms are held, is 12.3 Å away. The learned potential PET-MAD proposed forms at the boundary from 20 starts. r²SCAN relaxed 6 of those forms, mostly the likeliest to be lowest. The perfect crystal, in a cell of 108 sites, was searched likewise. The starts had the guest both on sites and in holes, and an atom that it replaces goes to the perfect crystal. A guest beside a vacancy wasn't tried, and a large one may lie lower there. Relaxations ran to 0.015 eV/Å, looser than the program's default, on 4 k-points with a Gaussian smearing of 0.25 eV. Each energy is a single point on 27 k-points, at a smearing of 0.15 eV, with a search for lower electronic states, extrapolated to no smearing. In those the program solves a few k-points and interpolates to the rest, which isn't its default, and the search's trials take a coarser mesh. The other cells' meshes are about as dense. The other methods are such single points on r²SCAN's lowest structures, scaled to their own volume of Cu: PBEsol (360 eV, lengths × 0.9964) and RPBE (360 eV, lengths × 1.0269). Neighbours are an element's atoms up to 1.25 times as far as its nearest. A segregation energy is a form's energy less that of the guest's lowest form in the perfect crystal, so a negative one means that the boundary binds it. Whether the guest would dissolve or precipitate isn't tested.", "known_errors": "In our tests on 14 cases in metals, twice the area moved the lowest segregation energy by 0.04 eV on average (6% of the mean size, and at most 0.20 eV), and the change in the work of separation by 0.05 eV on average (5% of the mean size, and at most 0.39 eV). Harder searches on other potentials found a form over 0.05 eV lower, in the bulk or at the boundary, in none of 40 random cases, and on the faces in 1 of 40.", "lab_check": "This sort missed its lab check, of segregation energies in metals. Differences between guests' enthalpies in one metal were off by 0.43 eV, or 139% of their measured size. The median of three of our higher-energy boundaries stood for a polycrystal. Ours is the lowest site's energy at 0 K, while a measurement is made hot, and averages over many sites.", "clean_boundary": {"method": "r²SCAN", "crystal": "fcc", "sigma": 5, "disorientation_deg": 36.87, "energy_J_m2": 0.999, "excess_volume_A": 0.35, "work_of_separation_J_m2": 2.86, "roomiest_hole_radius_A": 2.02, "roomiest_hole_radius_in_the_bulk_A": 1.79, "repeat_in_coincidence_cells": 1, "found_by": "A search of 1,082 trials on interatomic potentials, ranked by the learned PET-MAD, varied the grains' slide, the boundary's number of atoms and its repeat, at the crystal's composition. r²SCAN relaxed the lowest candidates, and this is the lowest of those that ended soundly, or the simplest that ties with it."}, "in_the_perfect_crystal": [{"form": "in place of Cu", "r²SCAN": {"site_without_the_guest": {"neighbours": "12 Cu at a mean 2.53 Å", "Voronoi_volume_A3": 11.4}, "guest_to_neighbours_A": {"Cu": [2.62, 2.62, 2.62, 2.62, 2.62, 2.62, 2.62, 2.62, 2.62, 2.62, 2.62, 2.62]}, "guest_Voronoi_volume_A3": 12.7, "largest_move_of_the_host_A": 0.09, "guest_Bader_charge_e": 0.09}}], "at_the_boundary": [{"form": "in place of Cu, on the plane (the roomiest site)", "such_places_per_nm2": 7.0, "r²SCAN": {"site_without_the_guest": {"neighbours": "12 Cu at a mean 2.63 Å", "Voronoi_volume_A3": 13.3}, "guest_to_neighbours_A": {"Cu": [2.69, 2.69, 2.69, 2.69, 2.72, 2.72, 2.72, 2.72, 2.73, 2.73, 2.76, 2.76]}, "guest_Voronoi_volume_A3": 14.7, "largest_move_of_the_host_A": 0.16, "guest_Bader_charge_e": 0.07, "segregation_energy_eV": -0.93}}, {"form": "in place of Cu, 1.1 Å from the plane", "such_places_per_nm2": 13.99, "r²SCAN": {"site_without_the_guest": {"neighbours": "10 Cu at a mean 2.49 Å", "Voronoi_volume_A3": 11.8}, "guest_to_neighbours_A": {"Cu": [2.38, 2.57, 2.57, 2.57, 2.59, 2.59, 2.61, 2.73, 2.77, 2.77]}, "guest_Voronoi_volume_A3": 13.9, "largest_move_of_the_host_A": 0.25, "guest_Bader_charge_e": 0.05, "segregation_energy_eV": -0.57}}, {"form": "in place of Cu, 1.7 Å from the plane", "such_places_per_nm2": 13.99, "r²SCAN": {"site_without_the_guest": {"neighbours": "11 Cu at a mean 2.55 Å", "Voronoi_volume_A3": 12.5}, "guest_to_neighbours_A": {"Cu": [2.55, 2.55, 2.59, 2.63, 2.63, 2.71, 2.72, 2.72, 2.83, 2.85, 2.89, 3.13]}, "guest_Voronoi_volume_A3": 14.4, "largest_move_of_the_host_A": 0.21, "guest_Bader_charge_e": 0.1, "segregation_energy_eV": -0.55}}, {"form": "on a site of Cu, whose atom it has pushed into a hole, on the plane", "such_places_per_nm2": 7.0, "r²SCAN": {"site_without_the_guest": {"neighbours": "12 Cu at a mean 2.63 Å", "Voronoi_volume_A3": 13.3}, "guest_to_neighbours_A": {"Cu": [2.66, 2.66, 2.67, 2.69, 2.69, 2.75, 2.75, 2.78, 2.78, 2.8, 2.8, 2.9, 2.9]}, "guest_Voronoi_volume_A3": 14.8, "largest_move_of_the_host_but_for_the_pushed_atom_A": 0.37, "guest_Bader_charge_e": 0.12, "segregation_energy_eV": -0.53}}, {"form": "in place of Cu, 2.6 Å from the plane", "such_places_per_nm2": 13.99, "r²SCAN": {"site_without_the_guest": {"neighbours": "12 Cu at a mean 2.53 Å", "Voronoi_volume_A3": 11.5}, "guest_to_neighbours_A": {"Cu": [2.58, 2.59, 2.6, 2.62, 2.64, 2.64, 2.65, 2.66, 2.68, 2.68, 2.69, 2.7]}, "guest_Voronoi_volume_A3": 13.1, "largest_move_of_the_host_A": 0.2, "guest_Bader_charge_e": 0.07, "segregation_energy_eV": -0.15}}, {"form": "in place of Cu, 3.4 Å from the plane (the tightest site)", "such_places_per_nm2": 13.99, "r²SCAN": {"site_without_the_guest": {"neighbours": "12 Cu at a mean 2.53 Å", "Voronoi_volume_A3": 11.4}, "guest_to_neighbours_A": {"Cu": [2.5, 2.58, 2.59, 2.59, 2.62, 2.63, 2.63, 2.63, 2.66, 2.66, 2.73, 2.74]}, "guest_Voronoi_volume_A3": 12.8, "largest_move_of_the_host_A": 0.19, "guest_Bader_charge_e": 0.08, "segregation_energy_eV": 0.02}}], "lowest_form": {"segregation_energy_eV": {"r²SCAN": -0.93, "PBEsol": -0.92, "RPBE": -0.75}, "agreement": "The methods agree on the sign. In r²SCAN, PBEsol and RPBE the boundary binds the guest. They span 0.18 eV, or 19% of the largest."}, "cohesion": {"method": "The cell is parted at the weakest cut that was found for the clean boundary (others may be as weak) by 13 Å of vacuum, with a dipole correction, and relaxed. The change in the work of separation is the guest's energy on the faces less that in its lowest form at the boundary (Rice and Wang's measure), so a positive one strengthens it and a negative one embrittles it. This is ideal brittle parting, with no plasticity, and it matters only as far as the guest gathers there. r²SCAN relaxed 3 of the potential's forms on the faces.", "lab_check": "This sort passed its lab check, of the sign of a guest's effect on cohesion in metals. Most of those measurements are loose, and the size of the change is unchecked.", "with_the_guest_in_its_lowest_form_on_or_just_under_either_face": {"form": "added, 1.1 Å beyond the outermost plane of a face", "r²SCAN": {"guest_to_neighbours_A": {"Cu": [2.63, 2.64, 2.64, 2.67, 2.68, 2.75]}, "largest_move_of_the_host_A": 0.08, "guest_Bader_charge_e": -0.08, "change_in_work_function_eV": 0.18, "segregation_energy_eV": -2.38}, "change_in_work_of_separation_eV_per_guest": {"r²SCAN": -1.45, "PBEsol": -1.27, "RPBE": -1.14}, "at_this_coverage": {"r²SCAN": {"J_m2": -0.27, "percent_of_the_clean_work": -9.5}}, "agreement": "The methods agree on the sign. In r²SCAN, PBEsol and RPBE it lowers the work of separation of the boundary. They span 0.31 eV, or 21% of the largest."}, "with_the_guest_left_where_that_cut_finds_it": {"form": "1.1 Å beyond the outermost plane of a face, with one Cu site left empty on the other face", "r²SCAN": {"site_without_the_guest": {"neighbours": "6 Cu at a mean 2.46 Å"}, "guest_to_neighbours_A": {"Cu": [2.63, 2.64, 2.64, 2.67, 2.68, 2.74]}, "largest_move_of_the_host_A": 0.08, "guest_Bader_charge_e": -0.08, "change_in_work_function_eV": 0.15, "segregation_energy_eV": -2.36}, "change_in_work_of_separation_eV_per_guest": {"r²SCAN": -1.43, "PBEsol": -1.24, "RPBE": -1.13}, "at_this_coverage": {"r²SCAN": {"J_m2": -0.27, "percent_of_the_clean_work": -9.3}}, "agreement": "The methods agree on the sign. In r²SCAN, PBEsol and RPBE it lowers the work of this parting, which isn't the easiest. They span 0.30 eV, or 21% of the largest."}}, "structure": {"about": "The lowest form at the boundary, relaxed in r²SCAN, in Å, from the guest outwards. The boundary is normal to z.", "cell": [[10.727, 0.0, 0.0], [3.576, 7.995, 0.0], [0.0, 0.0, 24.686]], "atoms": "Sb 0.00 0.00 0.00; Cu -1.85 1.57 -1.16; Cu -1.85 1.57 1.16; Cu 1.84 1.58 -1.16; Cu 1.84 1.58 1.16; Cu 1.84 -0.86 -1.80; Cu 1.85 -0.86 1.80; Cu -1.85 -0.87 1.80; Cu -1.85 -0.87 -1.80; Cu 0.00 -2.47 1.16; Cu 0.00 -2.47 -1.15; Cu 0.00 0.74 -2.66; Cu 0.00 0.74 2.66; Cu -0.01 3.14 1.71; Cu 0.00 3.14 -1.71; Cu -3.61 -0.03 0.00; Cu 3.62 -0.01 0.00; Cu 0.00 -1.66 3.44; Cu 0.00 -1.66 -3.44; Cu 1.79 3.98 0.00; Cu -1.80 3.99 0.00; Cu 1.80 -3.99 0.00; Cu 3.58 -2.44 -1.14; Cu 3.58 -2.44 1.14; Cu -3.58 -2.46 -1.14; Cu -3.58 -2.46 1.14; Cu -3.60 0.71 -2.61; Cu -3.60 0.71 2.61; Cu 3.61 0.72 -2.60; Cu 3.61 0.72 2.60; Cu 1.80 2.34 -3.43; Cu -1.80 2.34 -3.43; Cu 1.80 2.34 3.43; Cu -1.80 2.34 3.44; Cu 1.80 -3.29 -2.59; Cu 1.80 -3.29 2.59; Cu -1.79 -3.31 2.58; Cu -1.79 -3.31 -2.58; Cu 1.80 -0.07 4.20; Cu 1.80 -0.07 -4.20; Cu -1.80 -0.07 -4.21; Cu -1.81 -0.07 4.21; Cu -3.59 3.15 1.70; Cu -3.59 3.15 -1.70; Cu 3.60 3.15 1.70; Cu 3.60 3.15 -1.70; Cu 3.60 -1.66 3.43; Cu 3.59 -1.66 -3.43; Cu -3.59 -1.67 -3.43; Cu -3.59 -1.67 3.43; Cu 0.00 1.53 5.01; Cu 0.00 1.53 -5.01; Cu -5.36 -0.86 1.70; Cu -5.36 -0.86 -1.71; Cu 5.37 1.55 -1.14; Cu 5.37 1.55 1.14; Cu 0.00 3.91 4.18; Cu 0.00 3.91 -4.18; Cu -1.79 -2.48 4.98; Cu -1.79 -2.48 -4.99; Cu 1.80 -2.47 4.99; Cu 1.79 -2.47 -4.99; Cu 0.00 -0.86 5.80; Cu 0.00 -0.86 -5.80; Cu -3.58 1.53 -5.00; Cu 3.59 1.53 -5.00; Cu 3.59 1.53 5.00; Cu -3.58 1.53 5.01; Cu -3.58 3.92 -4.19; Cu 3.58 3.93 4.18; Cu 3.58 3.93 -4.18; Cu -3.58 3.92 4.19; Cu 5.37 2.35 3.43; Cu 5.37 2.35 -3.43; Cu -5.36 -0.07 4.20; Cu -5.36 -0.07 -4.20; Cu -5.37 -3.30 2.58; Cu -5.37 -3.31 -2.58; Cu 1.79 3.14 5.80; Cu 1.79 3.14 -5.81; Cu -1.79 3.13 -5.81; Cu -1.79 3.13 5.81; Cu 1.79 0.74 6.58; Cu 1.79 0.74 -6.59; Cu -1.79 0.73 -6.59; Cu -1.79 0.73 6.59; Cu -3.58 -0.87 -5.81; Cu -3.58 -0.87 5.81; Cu 3.58 -0.87 -5.81; Cu 3.58 -0.87 5.81; Cu 0.00 -3.26 6.57; Cu 0.00 -3.26 -6.57; Cu -5.36 -2.48 -4.99; Cu -5.36 -2.48 4.99; Cu 0.00 2.34 7.39; Cu 0.00 2.34 -7.40; Cu -1.79 -1.66 7.38; Cu -1.79 -1.66 -7.38; Cu 1.79 -1.65 7.39; Cu 1.79 -1.66 -7.39; Cu -3.58 -3.27 -6.57; Cu -3.58 -3.27 6.58; Cu 3.58 -3.26 -6.58; Cu 3.58 -3.26 6.58; Cu 0.00 -0.05 8.20; Cu 0.00 -0.06 -8.20; Cu 5.36 3.14 -5.81; Cu 5.36 3.14 5.80; Cu 5.36 0.74 -6.59; Cu 5.36 0.74 6.59; Cu 3.58 2.34 7.39; Cu -3.58 2.34 -7.40; Cu 3.58 2.35 -7.40; Cu -3.58 2.34 7.40; Cu -3.58 -0.06 -8.20; Cu 3.58 -0.06 -8.20; Cu -3.58 -0.06 8.20; Cu 3.58 -0.06 8.20; Cu -1.79 1.53 -8.95; Cu -1.79 1.53 8.95; Cu 1.79 1.53 -8.95; Cu 1.79 1.53 8.95; Cu 1.79 3.94 8.20; Cu 1.79 3.94 -8.20; Cu -1.79 3.94 -8.20; Cu -1.79 3.94 8.20; Cu -5.36 -1.66 -7.39; Cu 0.00 -2.47 8.94; Cu -5.36 -1.66 7.39; Cu 0.00 -2.47 -8.95; Cu -3.57 -2.47 -8.95; Cu -3.57 -2.47 8.95; Cu 3.58 -2.47 -8.95; Cu 3.58 -2.47 8.95; Cu -1.79 -0.83 9.79; Cu -1.79 -0.83 -9.79; Cu 1.79 -0.83 -9.79; Cu 1.79 -0.83 9.79; Cu 0.00 3.17 9.79; Cu 0.00 3.17 -9.79; Cu 5.36 1.53 -8.95; Cu 5.36 1.53 8.95; Cu 5.36 3.94 -8.20; Cu 5.36 3.95 8.20; Cu 0.00 0.74 10.67; Cu 0.00 0.74 -10.67; Cu -3.57 3.17 9.79; Cu 3.58 3.17 9.79; Cu -3.57 3.17 -9.79; Cu 3.58 3.17 -9.79; Cu -5.36 -0.83 -9.79; Cu -5.36 -0.83 9.79; Cu -3.57 0.74 10.67; Cu -3.57 0.74 -10.67; Cu 3.58 0.74 10.67; Cu 3.58 0.74 -10.67; Cu -1.79 -3.26 10.67; Cu -1.79 -3.26 -10.67; Cu 1.79 -3.26 10.67; Cu 1.79 -3.26 -10.67; Cu 0.00 -1.68 -11.21; Cu 0.00 -1.68 11.21; Cu -1.79 2.32 -11.21; Cu 1.79 2.32 -11.21; Cu -1.79 2.32 11.21; Cu 1.79 2.32 11.21; Cu -3.57 -1.68 -11.21; Cu -3.57 -1.68 11.21; Cu 3.58 -1.68 -11.21; Cu 3.58 -1.68 11.21; Cu -5.36 -3.26 10.67; Cu -5.36 -3.26 -10.67; Cu -1.79 -0.13 -12.34; Cu 1.79 -0.13 -12.34; Cu 5.36 2.32 -11.21; Cu 5.36 2.32 11.21; Cu 0.00 3.87 -12.34; Cu -3.57 3.87 -12.34; Cu 3.58 3.87 -12.34; Cu -5.36 -0.13 -12.34"}, "run_times": ["relaxations with the learned potential PET-MAD, which propose the guest's sites, 3 runs (108 to 180 atoms): 143 to 190 s each on 16 vCPUs (AMD EPYC, Intel Xeon).", "r²SCAN relaxation, 5 runs (108 to 180 atoms): 90 to 423 s each on 8 vCPUs (AMD EPYC).", "r²SCAN single point, with a search for lower electronic states, in the DFT code, 7 runs (108 to 181 atoms): 354 to 1,013 s each on 16 vCPUs (AMD EPYC).", "r²SCAN single point, with a search for lower electronic states, in the DFT code, 2 runs (108 to 180 atoms): 40 to 73 s each on one H200.", "PBEsol stresses of the perfect crystal, for its lattice, in the DFT code (1 atoms): 4 s on 16 vCPUs (AMD EPYC).", "PBEsol single point, with a search for lower electronic states, in the DFT code, 2 runs (108 atoms): 319 to 322 s each on 8 vCPUs (AMD EPYC).", "RPBE stresses of the perfect crystal, for its lattice, in the DFT code (1 atoms): 5 s on 16 vCPUs (AMD EPYC).", "RPBE single point, with a search for lower electronic states, in the DFT code, 2 runs (108 atoms): 349 to 466 s each on 8 vCPUs (AMD EPYC).", "r²SCAN relaxation, 11 runs (180 to 181 atoms): 107 to 241 s each on 16 vCPUs (AMD EPYC).", "PBEsol single point, with a search for lower electronic states, in the DFT code, 2 runs (180 atoms): 541 to 823 s each on 16 vCPUs (AMD EPYC).", "PBEsol single point, with a search for lower electronic states, in the DFT code, 2 runs (180 atoms): 28 to 35 s each on one H200.", "RPBE single point, with a search for lower electronic states, in the DFT code, 2 runs (180 atoms): 542 to 585 s each on 16 vCPUs (AMD EPYC).", "RPBE single point, with a search for lower electronic states, in the DFT code (180 atoms): 31 s on one H100.", "r²SCAN relaxation (180 atoms): 21 s on one H200.", "r²SCAN single point, with a search for lower electronic states, in the DFT code (180 atoms): 94 s on one H100.", "r²SCAN single point, with a search for lower electronic states, in the DFT code, 2 runs (180 to 181 atoms): 796 to 904 s each on 32 vCPUs (AMD EPYC).", "PBEsol single point, with a search for lower electronic states, in the DFT code (181 atoms): 40 s on one H100.", "RPBE single point, with a search for lower electronic states, in the DFT code, 2 runs (180 to 181 atoms): 35 to 36 s each on one H200."]}